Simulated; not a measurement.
{"formula": "Cd2P2O7·2H2O", "space_group": "P-1", "property": "Bader charges", "method": {"name": "r²SCAN, with Bader's analysis of the density", "program": "our DFT code", "known_error": "In our tests on over 100 crystals, our DFT code's and VASP's mean charges of an element differed by 0.01 e in the median, and by about 0.3 e at most, in perchlorates, where our DFT code's match a calculation with all the electrons."}, "notes": ["Sites are numbered by element in the order of the structure's list, and are given only where an element's atoms differ by 0.05 e or more.", "A Bader charge is not an oxidation state: in a salt it's usually smaller, and in an alloy it also counts how the atoms share the space.", "Our own script averages the atoms' charges, and gives any maximum of the density on a bond between two like atoms of a non-metal or metalloid to those atoms.", "The remaining notes are on the crystal's structure and ground state.", "The gap in r²SCAN is typically 20 to 30% too narrow, by our tests."], "structure": {"cell": {"a": 6.591, "b": 7.322, "c": 8.018, "alpha": 84.87, "beta": 76.38, "gamma": 72.57}, "sites": [["Cd", "2i", 0.1967, 0.2415, 0.0144], ["Cd", "2i", 0.2477, 0.6367, 0.2519], ["H", "2i", 0.1577, 0.2786, 0.5192], ["H", "2i", 0.1745, 0.0479, 0.356], ["H", "2i", 0.178, 0.101, 0.6428], ["H", "2i", 0.4078, 0.9794, 0.243], ["P", "2i", 0.2335, 0.5167, 0.6851], ["P", "2i", 0.3261, 0.7943, 0.8561], ["O", "2i", 0.0021, 0.5327, 0.7888], ["O", "2i", 0.091, 0.1747, 0.5622], ["O", "2i", 0.1471, 0.7647, 0.007], ["O", "2i", 0.2548, 0.9919, 0.2441], ["O", "2i", 0.2618, 0.4756, 0.4991], ["O", "2i", 0.2736, 0.724, 0.6896], ["O", "2i", 0.3145, 0.0045, 0.8163], ["O", "2i", 0.3949, 0.3717, 0.7753], ["O", "2i", 0.448, 0.3236, 0.1259]], "relaxed_in": "r²SCAN", "starting_structure": "a guess, made by putting other elements into another crystal's structure, and relaxing or resizing it with learned potentials"}, "values": {"mean_charges_e": {"Cd": 1.46, "H": 0.63, "P": 3.86, "O": -1.46}, "charges_of_unlike_sites_e": {"O1": -1.52, "O2": -1.25, "O3": -1.5, "O4": -1.24, "O5": -1.52, "O6": -1.6, "O7": -1.52, "O8": -1.51, "O9": -1.52}, "mean_basin_volumes_Å3": {"Cd": 14.4, "H": 1.8, "P": 2.8, "O": 15.0}}, "ground_state": {"method": "r²SCAN", "program": "our DFT code", "energy_above_hull_meV_per_atom": 0, "magnetic_order": "none"}, "run_times": {"this_property": ["Our DFT code, r²SCAN single point with Bader charges (34 atoms, 120 k-points): 34 s on 16 vCPUs (Intel Xeon)."]}}